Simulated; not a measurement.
{"formula": "AuIr5S8", "space_group": "F-43m", "property": "a calculation that gave no result", "of": {"calculation": "the phonons' Boltzmann equation", "settings": {"functional": "r2SCAN", "temperature": 300, "grain": 100}}, "method": {"name": "the phonons' Boltzmann equation, for the crystal as relaxed in r²SCAN", "program": "dft"}, "notes": ["The remaining notes are on the crystal's structure and ground state.", "The magnetic orders were compared without spin–orbit coupling, which is strong on Ir, and can change which is lowest.", "r²SCAN can give a metal moments that are too large, or that the real one lacks, and can choose the wrong order."], "caution": "The crystal's structure or ground state is in some doubt; see the notes after the results.", "structure": {"cell": {"a": 9.966}, "sites": [["Au", "4a", 0, 0, 0], ["Ir", "4c", 0.25, 0.25, 0.25], ["Ir", "16e", 0.6259, 0.6259, 0.6259], ["S", "16e", 0.3852, 0.3852, 0.3852], ["S", "16e", 0.8602, 0.8602, 0.8602]], "relaxed_in": "r²SCAN", "starting_structure": "a guess, made by putting other elements into a known structure and scaling its cell"}, "ground_state": {"method": "r²SCAN", "program": "dft", "energy_above_hull_meV_per_atom": 135, "magnetic_order": "ferromagnetic", "kind_of_order_is_decided_in_this_method": false}, "notes_on_the_results": {"notes": ["The conductivity isn't settled, since in 2 of the first 2 pairs of displaced supercells the electrons settled with other magnetic moments than the crystal's at rest. The supercells have other k-points and another smearing than the ground state, which can change a metal's moments too.", "The remaining notes are on the crystal's structure and ground state.", "The magnetic order is undecided, since the lowest states are too close to rank with confidence.", "The Ir ions lie on a symmetry axis and, by a rough count from the net moment, may have their d level partly filled. Uniform strains that split it led to no clearly lower state, but no run started from a Jahn–Teller distortion that alternates from ion to ion. So r²SCAN could have missed a gap that needs such a distortion, or an order of the orbitals or charges."]}, "run_times": {"this_calculation": ["Drawing of randomly displaced supercells: 1 s on 4 vCPUs (AMD EPYC).", "r²SCAN single point, 4 runs (spin-polarised): from 69 s (42 atoms, 32 k-points) to 2.2 min (70 atoms, 16 k-points) on 16 vCPUs (AMD EPYC), summing to 6.7 min.", "Together these used 1.8 vCPU-hours."]}}